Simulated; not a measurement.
{"formula": "Ba8P5I", "space_group": "I-4", "property": "Bader charges", "method": {"name": "r²SCAN+rVV10, with Bader's analysis of the density", "program": "our DFT code", "known_error": "In our tests on over 100 crystals, our DFT code's and VASP's mean charges of an element differed by 0.01 e in the median, and by about 0.3 e at most, in perchlorates, where our DFT code's match a calculation with all the electrons."}, "notes": ["A Bader charge is not an oxidation state: in a salt it's usually smaller, and in an alloy it also counts how the atoms share the space.", "Our own script averages the atoms' charges, and gives any maximum of the density on a bond between two like atoms of a non-metal or metalloid to those atoms.", "The values leave out spin–orbit coupling.", "The remaining notes are on the crystal's structure and ground state.", "The gap in r²SCAN+rVV10 is typically 20 to 30% too narrow, by our tests."], "values": {"mean_charges_e": {"Ba": 1.28, "P": -1.88, "I": -0.84}, "mean_basin_volumes_Å3": {"Ba": 28.7, "P": 40.8, "I": 45.1}}, "structure": {"cell": {"a": 9.888, "c": 9.789}, "sites": [["Ba", "8g", 0.0642, 0.3072, 0.9324], ["Ba", "8g", 0.082, 0.1621, 0.3118], ["P", "2a", 0, 0, 0], ["P", "8g", 0.1338, 0.2441, 0.6238], ["I", "2c", 0, 0.5, 0.25]], "relaxed_in": "r²SCAN+rVV10", "starting_structure": "a guess, made by putting other elements into another crystal's structure, and relaxing or resizing it with learned potentials"}, "ground_state": {"method": "r²SCAN+rVV10", "program": "our DFT code", "energy_above_hull_meV_per_atom": 0, "magnetic_order": "none"}, "run_times": {"this_property": ["Our DFT code, r²SCAN+rVV10 single point with Bader charges (14 atoms, 96 k-points): 11 s on 16 vCPUs (AMD EPYC)."]}}